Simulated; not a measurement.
{"material": "R3m InSe(0001) on Pmc2₁ AlInN₂(110) [wurtzite (10-10)]", "family": "junctions of semiconductors and insulators", "design": {"substrate": "AlInN2", "film": "InSe R3m", "fit": 1}, "method": "One abrupt interface between two stoichiometric slabs in vacuum, at 0 K, with the film strained to the substrate. Indices are on the axes of each space group's standard setting. Each crystal was relaxed beforehand in r²SCAN+rVV10 in VASP. The learned potential PET-MAD ranked its faces and endings, and with D3 chose the arrangement, and but for magnetic metals and some other magnets set the film's thinning and inner displacements and each slab's far face, which DFT holds as they are. r²SCAN+rVV10 in our DFT code (PAW, 480 eV, dipole correction) relaxed up to 6 Å on each side of the interface, and the same atoms of each slab alone, for up to three pairs of endings. The values are those of the pair with the highest work of separation less the cost of its two cuts, which is the potential's less what the bare slabs gain in DFT. Band edges are those of the unstrained bulk crystals in HSE06, plus any spin–orbit shift from r²SCAN in VASP, lined up by the atoms' potentials in each slab's middle, and followed to the interface along any field there.", "check_against_measurements": {"summary": "The valence offsets were compared with published measurements on 103 pairs, whatever face was measured, and the conduction offsets on 40, many of them derived from measured gaps. They were 0.91 and 0.93 eV off (root mean square). Half of the valence offsets were within 0.38 eV, but 19 missed by over 1 eV, and the worst by 3.9 eV. Sorted afterwards, those with a face that is said to be made neutral by a partly filled plane, or with a warning of a field, did no better than predicting no change, and those with a gap of over 6 eV were about 1.2 eV off. The work and the dipole are unchecked. About a fifth of the library was added after this comparison: most of its magnets, ordered alloys and semimetals, every crystal of over 24 atoms, and those with Pr, Nd or a noble gas.", "properties": {"valence offset": {"bar": "missed, with a mean error in a change of 0.92 eV, against a bar of 0.35 and 1.76 for predicting no change", "least_change_taken_as_resolved": "0.95 eV"}, "conduction offset": {"bar": "missed, with a mean error in a change of 0.70 eV, against a bar of 0.35 and 1.42 for predicting no change", "least_change_taken_as_resolved": "0.95 eV"}}}, "known_limit": "Our DFT code often warns that a k-mesh, which is shifted off Γ, lacks the crystal's symmetry. For 107 bulk crystals with that warning, the HSE06 gaps were within 0.1 eV of VASP's. Its effect on the slabs is untested.", "warnings": ["AlInN₂ is a small ordered cell, which stands for a crystal whose mixed atoms are usually disordered. Its gap and band edges may differ from a random one's by a few tenths of an eV.", "Nothing tests how far the two crystals would react in time, or whether this interface could be grown. Other faces, endings or oxygen contents can give very different values."], "substrate": {"formula": "AlInN2", "space_group": "Pmc2_1", "lattice_lengths_A": [3.288, 5.762, 5.368], "face": "(110)", "cells_in_the_ending": 1, "outer_planes_before_relaxing": "AlInN₂, AlInN₂ at 1.0 Å, AlInN₂ at 2.9 Å", "on_the_relaxed_bare_face": "each element's outermost atom lies at a depth of 0.0 Å for N, 0.0 Å for In and 0.3 Å for Al", "hse06_gap_eV": 2.51, "r2scan_rvv10_gap_without_spin_orbit_coupling_eV": 1.75, "spin_orbit_coupling_included": true, "bare_ionisation_energy_eV": 6.1, "bare_electron_affinity_eV": 3.59}, "film": {"formula": "InSe", "space_group": "R3m", "lattice_lengths_A": [4.022, 4.022, 25.297], "face": "(0001)", "cells_in_the_ending": 1, "outer_planes_before_relaxing": "Se, In at 1.3 Å", "on_the_relaxed_bare_face": "each element's outermost atom lies at a depth of 0.0 Å for Se and 1.3 Å for In", "note": "The lattice lengths are the unstrained crystal's, and the bare levels the strained film's.", "hse06_gap_eV": 1.12, "r2scan_rvv10_gap_without_spin_orbit_coupling_eV": 0.8, "spin_orbit_coupling_included": true, "bare_ionisation_energy_eV": 5.63, "bare_electron_affinity_eV": 4.51}, "fit": "8 cells of InSe(0001) on 3 of AlInN₂(110), with [10-10] along [1-10], in 106.8 Å² and 264 atoms; the film is strained by +0.1% and −4.8% in the plane and +1.7% along its normal", "values": {"valence_offset_eV": 0.16, "conduction_offset_eV": -1.23, "work_of_separation_J_per_m2": 0.42, "shortest_distance_across_A": 2.89, "interface_dipole_eV": -0.31, "alignment": "straddling (type I), with the lower conduction edge in InSe and the higher valence edge in InSe"}, "standard_errors": {}, "definitions": {"valence_offset_eV": "The film's valence edge less the substrate's.", "conduction_offset_eV": "The film's conduction edge less the substrate's.", "work_of_separation_J_per_m2": "The energy to part the interface into two relaxed slabs, with the film still strained.", "shortest_distance_across_A": "The shortest distance between an atom of the substrate and one of the film.", "interface_dipole_eV": "How far joining raises the film's levels against the substrate's, from where a common vacuum level puts them."}, "search": ["the learned potential PET-MAD, with D3's dispersion, relaxed 32 placings, and has a work of separation of 0.44 J/m² for this one", "AlInN₂ ends, before relaxing and in one cell of its face, in AlInN₂, AlInN₂ at 1.0 Å, AlInN₂ at 2.9 Å", "InSe ends, before relaxing and in one cell of its face, in Se, In at 1.3 Å", "AlInN₂'s indices are on its ordered cell's axes, and its (110) is the (10-10) face of its parent wurtzite"], "other_endings": [], "bonding": "shortest distance across 2.89 Å (Se–In, the film's atom first); contacts within 1.17 times their covalent radii and 0.7 Å of both atoms' shortest: Se–In 0.9 per nm² at 2.89 Å", "structure": {"cell_A": [[0.0, 6.634, 0.0], [-16.105, 0.0, 0.0], [0.0, 0.0, 57.6]], "symbols": "N In Al N N Al In N N In Al N N Al In N N In Al N N Al In N N In Al N N Al In N N In Al N N Al In N N In Al N N Al In N N In Al N N Al In N N In Al N N Al In N N In Al N N Al In N N In Al N N Al In N N In Al N N Al In N N In Al N N Al In N N In Al N N Al In N N In Al N N Al In N N In Al N N Al In N N In Al N N Al In N N In Al N N Al In N N In Al N N Al In N N In Al N N Al In N N In Al N N Al In N N In Al N N Al In N Se In In Se Se In In Se Se In In Se Se In In Se Se In In Se Se In In Se Se In In Se Se In In Se Se In In Se Se In In Se Se In In Se Se In In Se Se In In Se Se In In Se Se In In Se Se In In Se Se In In Se Se In In Se Se In In Se Se In In Se Se In In Se Se In In Se Se In In Se Se In In Se", "substrate_atoms": 168, "positions_from_the_learned_potential_A": [[-5.91, 4.43, 7.19], [-7.95, 4.37, 7.22], [-7.94, 0.99, 7.49], [-6.21, 0.83, 7.18], [-8.89, 6.12, 7.92], [-10.78, 6.02, 7.99], [-10.78, 2.57, 7.98], [-8.62, 2.56, 8.15], [-5.87, 6.08, 9.91], [-8.05, 5.98, 9.98], [-8.04, 2.61, 10.02], [-6.17, 2.47, 10.04], [-8.85, 1.12, 10.81], [-10.74, 1.01, 10.89], [-10.76, 4.24, 10.91], [-8.57, 4.17, 10.98], [-5.87, 1.07, 12.75], [-8.05, 1.0, 12.79], [-8.04, 4.24, 12.83], [-6.16, 4.1, 12.91], [-8.85, 2.76, 13.67], [-10.73, 2.63, 13.75], [-10.73, 5.87, 13.79], [-8.55, 5.8, 13.83], [-5.87, 2.69, 15.6], [-8.05, 2.63, 15.64], [-8.04, 5.87, 15.69], [-6.16, 5.73, 15.76], [-8.85, 4.39, 16.53], [-10.73, 4.26, 16.6], [-10.73, 0.86, 16.65], [-8.55, 0.8, 16.69], [-5.87, 4.32, 18.46], [-8.05, 4.26, 18.5], [-8.04, 0.86, 18.54], [-6.16, 0.73, 18.62], [-8.85, 6.02, 19.38], [-10.73, 5.89, 19.46], [-10.73, 2.49, 19.5], [-8.55, 2.43, 19.54], [-5.89, 5.95, 21.31], [-8.07, 5.89, 21.38], [-8.05, 2.48, 21.39], [-6.16, 2.37, 21.48], [-8.86, 1.02, 22.24], [-10.72, 0.87, 22.28], [-10.72, 4.14, 22.34], [-8.55, 4.05, 22.35], [-5.94, 0.91, 24.15], [-8.11, 0.92, 24.29], [-8.11, 4.12, 24.26], [-6.22, 4.02, 24.41], [-8.89, 2.68, 25.07], [-10.64, 2.49, 24.87], [-10.76, 5.76, 25.15], [-8.7, 5.7, 25.0], [-0.54, 4.43, 7.19], [-2.58, 4.37, 7.22], [-2.57, 0.99, 7.49], [-0.84, 0.83, 7.18], [-3.52, 6.12, 7.92], [-5.41, 6.02, 7.99], [-5.41, 2.57, 7.98], [-3.25, 2.56, 8.15], [-0.5, 6.08, 9.91], [-2.68, 5.98, 9.98], [-2.67, 2.61, 10.02], [-0.8, 2.47, 10.04], [-3.48, 1.12, 10.81], [-5.37, 1.01, 10.89], [-5.39, 4.24, 10.91], [-3.21, 4.17, 10.98], [-0.5, 1.07, 12.75], [-2.68, 1.0, 12.79], [-2.67, 4.24, 12.83], [-0.8, 4.1, 12.91], [-3.48, 2.76, 13.67], [-5.36, 2.63, 13.75], [-5.36, 5.87, 13.79], [-3.18, 5.8, 13.83], [-0.5, 2.69, 15.6], [-2.68, 2.63, 15.64], [-2.67, 5.87, 15.69], [-0.8, 5.73, 15.76], [-3.48, 4.39, 16.53], [-5.36, 4.26, 16.6], [-5.36, 0.86, 16.65], [-3.18, 0.8, 16.69], [-0.5, 4.32, 18.46], [-2.68, 4.26, 18.5], [-2.67, 0.86, 18.54], [-0.8, 0.73, 18.62], [-3.48, 6.02, 19.38], [-5.36, 5.89, 19.46], [-5.36, 2.49, 19.5], [-3.18, 2.43, 19.54], [-0.53, 5.95, 21.3], [-2.71, 5.89, 21.38], [-2.69, 2.49, 21.39], [-0.8, 2.37, 21.48], [-3.49, 1.03, 22.24], [-5.36, 0.87, 22.28], [-5.37, 4.14, 22.35], [-3.2, 4.04, 22.35], [-0.56, 0.91, 24.14], [-2.73, 0.96, 24.28], [-2.73, 4.12, 24.25], [-0.84, 4.0, 24.34], [-3.57, 2.7, 25.07], [-5.32, 2.49, 24.9], [-5.24, 5.76, 25.13], [-3.2, 5.72, 25.02], [-11.28, 4.43, 7.19], [-13.32, 4.37, 7.22], [-13.31, 0.99, 7.49], [-11.58, 0.83, 7.18], [-14.25, 6.12, 7.92], [-0.04, 6.02, 7.99], [-0.04, 2.57, 7.98], [-13.98, 2.56, 8.15], [-11.24, 6.08, 9.91], [-13.41, 5.98, 9.98], [-13.4, 2.61, 10.02], [-11.54, 2.47, 10.04], [-14.22, 1.12, 10.81], [-0.0, 1.01, 10.89], [-0.02, 4.24, 10.91], [-13.94, 4.17, 10.98], [-11.24, 1.07, 12.75], [-13.42, 1.0, 12.79], [-13.41, 4.24, 12.83], [-11.53, 4.1, 12.91], [-14.22, 2.76, 13.67], [-16.09, 2.63, 13.75], [-16.1, 5.87, 13.79], [-13.92, 5.8, 13.83], [-11.24, 2.69, 15.6], [-13.42, 2.63, 15.64], [-13.41, 5.87, 15.69], [-11.53, 5.73, 15.76], [-14.22, 4.39, 16.53], [-16.09, 4.26, 16.6], [-16.1, 0.86, 16.65], [-13.92, 0.8, 16.69], [-11.24, 4.32, 18.46], [-13.42, 4.26, 18.5], [-13.41, 0.86, 18.54], [-11.53, 0.73, 18.62], [-14.22, 6.02, 19.38], [-16.09, 5.89, 19.46], [-16.1, 2.49, 19.5], [-13.92, 2.43, 19.54], [-11.25, 5.95, 21.31], [-13.43, 5.89, 21.37], [-13.42, 2.49, 21.39], [-11.53, 2.37, 21.48], [-14.23, 1.03, 22.23], [-16.09, 0.87, 22.27], [-16.1, 4.16, 22.31], [-13.92, 4.05, 22.34], [-11.31, 0.93, 24.14], [-13.48, 0.93, 24.28], [-13.47, 4.12, 24.25], [-11.58, 3.98, 24.37], [-14.29, 2.69, 25.05], [-16.02, 2.5, 24.77], [-16.06, 5.74, 25.17], [-14.0, 5.7, 25.03], [-12.3, 0.57, 50.42], [-10.29, 6.14, 49.1], [-10.29, 6.15, 46.32], [-14.32, 3.89, 45.0], [-10.3, 6.11, 41.85], [-12.31, 5.04, 40.53], [-12.31, 5.04, 37.74], [-10.29, 6.1, 36.42], [-12.31, 5.0, 33.27], [-10.3, 3.94, 31.97], [-8.27, 0.61, 29.08], [-12.22, 5.04, 27.81], [-0.22, 0.57, 50.42], [-14.32, 6.14, 49.1], [-14.32, 6.15, 46.32], [-2.24, 3.89, 45.0], [-14.32, 6.11, 41.85], [-0.23, 5.04, 40.53], [-0.23, 5.04, 37.74], [-14.32, 6.1, 36.42], [-0.23, 5.0, 33.27], [-14.32, 3.95, 31.94], [-12.32, 0.62, 29.22], [-0.25, 5.05, 27.9], [-14.31, 3.89, 50.42], [-12.3, 2.83, 49.1], [-12.31, 2.83, 46.32], [-0.23, 0.57, 45.0], [-12.31, 2.79, 41.85], [-14.32, 1.73, 40.53], [-14.32, 1.72, 37.74], [-12.31, 2.78, 36.42], [-14.32, 1.68, 33.27], [-12.3, 0.62, 31.98], [-10.25, 3.96, 29.2], [-14.33, 1.64, 27.88], [-4.25, 0.57, 50.42], [-2.24, 6.14, 49.1], [-2.24, 6.15, 46.32], [-6.27, 3.89, 45.0], [-2.24, 6.11, 41.85], [-4.26, 5.04, 40.53], [-4.25, 5.04, 37.74], [-2.24, 6.1, 36.42], [-4.26, 5.0, 33.27], [-2.24, 3.94, 31.96], [-0.23, 0.69, 29.26], [-4.37, 5.01, 27.93], [-2.24, 3.89, 50.42], [-0.22, 2.83, 49.1], [-0.23, 2.83, 46.32], [-4.25, 0.57, 45.0], [-0.23, 2.79, 41.85], [-2.24, 1.73, 40.53], [-2.24, 1.72, 37.74], [-0.23, 2.78, 36.42], [-2.24, 1.68, 33.27], [-0.23, 0.62, 32.0], [-14.26, 3.93, 29.11], [-2.2, 1.67, 27.81], [-8.28, 0.57, 50.42], [-6.26, 6.14, 49.1], [-6.27, 6.15, 46.32], [-10.29, 3.89, 45.0], [-6.27, 6.11, 41.85], [-8.28, 5.04, 40.53], [-8.28, 5.04, 37.74], [-6.27, 6.1, 36.42], [-8.28, 5.0, 33.27], [-6.27, 3.93, 31.99], [-4.25, 0.68, 29.15], [-8.26, 4.97, 27.81], [-6.26, 3.89, 50.42], [-4.25, 2.83, 49.1], [-4.25, 2.83, 46.32], [-8.28, 0.57, 45.0], [-4.26, 2.79, 41.85], [-6.27, 1.73, 40.53], [-6.27, 1.72, 37.74], [-4.25, 2.78, 36.42], [-6.27, 1.68, 33.27], [-4.26, 0.63, 31.95], [-2.3, 3.91, 29.14], [-6.24, 1.74, 27.75], [-10.29, 3.89, 50.42], [-8.28, 2.83, 49.1], [-8.28, 2.83, 46.32], [-12.31, 0.57, 45.0], [-8.28, 2.79, 41.85], [-10.3, 1.73, 40.53], [-10.29, 1.72, 37.74], [-8.28, 2.78, 36.42], [-10.3, 1.68, 33.27], [-8.28, 0.63, 31.93], [-6.36, 3.92, 29.25], [-10.36, 1.7, 27.83]], "relaxed_positions_A": [[-5.91, 4.43, 7.19], [-7.95, 4.37, 7.22], [-7.94, 0.99, 7.49], [-6.21, 0.83, 7.18], [-8.89, 6.12, 7.92], [-10.78, 6.02, 7.99], [-10.78, 2.57, 7.98], [-8.62, 2.56, 8.15], [-5.87, 6.08, 9.91], [-8.05, 5.98, 9.98], [-8.04, 2.61, 10.02], [-6.17, 2.47, 10.04], [-8.85, 1.12, 10.81], [-10.74, 1.01, 10.89], [-10.76, 4.24, 10.91], [-8.57, 4.17, 10.98], [-5.87, 1.07, 12.75], [-8.05, 1.0, 12.79], [-8.04, 4.24, 12.83], [-6.16, 4.1, 12.91], [-8.85, 2.76, 13.67], [-10.73, 2.63, 13.75], [-10.73, 5.87, 13.79], [-8.55, 5.8, 13.83], [-5.87, 2.69, 15.6], [-8.05, 2.63, 15.64], [-8.04, 5.87, 15.69], [-6.16, 5.73, 15.76], [-8.85, 4.39, 16.53], [-10.73, 4.26, 16.6], [-10.73, 0.86, 16.65], [-8.55, 0.8, 16.69], [-5.87, 4.32, 18.46], [-8.05, 4.26, 18.5], [-8.04, 0.86, 18.54], [-6.16, 0.73, 18.62], [-8.85, 6.02, 19.38], [-10.73, 5.89, 19.46], [-10.73, 2.49, 19.5], [-8.55, 2.43, 19.54], [-5.89, 5.96, 21.31], [-8.07, 5.9, 21.38], [-8.06, 2.49, 21.4], [-6.17, 2.38, 21.49], [-8.86, 1.04, 22.25], [-10.72, 0.88, 22.28], [-10.73, 4.15, 22.33], [-8.55, 4.05, 22.37], [-5.93, 0.93, 24.15], [-8.1, 0.94, 24.31], [-8.11, 4.13, 24.28], [-6.21, 4.03, 24.4], [-8.89, 2.7, 25.13], [-10.63, 2.51, 24.85], [-10.72, 5.77, 25.14], [-8.67, 5.71, 25.05], [-0.54, 4.43, 7.19], [-2.58, 4.37, 7.22], [-2.57, 0.99, 7.49], [-0.84, 0.83, 7.18], [-3.52, 6.12, 7.92], [-5.41, 6.02, 7.99], [-5.41, 2.57, 7.98], [-3.25, 2.56, 8.15], [-0.5, 6.08, 9.91], [-2.68, 5.98, 9.98], [-2.67, 2.61, 10.02], [-0.8, 2.47, 10.04], [-3.48, 1.12, 10.81], [-5.37, 1.01, 10.89], [-5.39, 4.24, 10.91], [-3.21, 4.17, 10.98], [-0.5, 1.07, 12.75], [-2.68, 1.0, 12.79], [-2.67, 4.24, 12.83], [-0.8, 4.1, 12.91], [-3.48, 2.76, 13.67], [-5.36, 2.63, 13.75], [-5.36, 5.87, 13.79], [-3.18, 5.8, 13.83], [-0.5, 2.69, 15.6], [-2.68, 2.63, 15.64], [-2.67, 5.87, 15.69], [-0.8, 5.73, 15.76], [-3.48, 4.39, 16.53], [-5.36, 4.26, 16.6], [-5.36, 0.86, 16.65], [-3.18, 0.8, 16.69], [-0.5, 4.32, 18.46], [-2.68, 4.26, 18.5], [-2.67, 0.86, 18.54], [-0.8, 0.73, 18.62], [-3.48, 6.02, 19.38], [-5.36, 5.89, 19.46], [-5.36, 2.49, 19.5], [-3.18, 2.43, 19.54], [-0.52, 5.96, 21.3], [-2.71, 5.9, 21.38], [-2.69, 2.49, 21.39], [-0.8, 2.37, 21.48], [-3.49, 1.04, 22.25], [-5.36, 0.88, 22.28], [-5.37, 4.15, 22.34], [-3.2, 4.05, 22.36], [-0.55, 0.92, 24.14], [-2.72, 0.97, 24.29], [-2.72, 4.13, 24.27], [-0.84, 4.01, 24.34], [-3.55, 2.71, 25.12], [-5.3, 2.51, 24.88], [-5.24, 5.77, 25.11], [-3.18, 5.73, 25.05], [-11.28, 4.43, 7.19], [-13.32, 4.37, 7.22], [-13.31, 0.99, 7.49], [-11.58, 0.83, 7.18], [-14.25, 6.12, 7.92], [-0.04, 6.02, 7.99], [-0.04, 2.57, 7.98], [-13.98, 2.56, 8.15], [-11.24, 6.08, 9.91], [-13.41, 5.98, 9.98], [-13.4, 2.61, 10.02], [-11.54, 2.47, 10.04], [-14.22, 1.12, 10.81], [-0.0, 1.01, 10.89], [-0.02, 4.24, 10.91], [-13.94, 4.17, 10.98], [-11.24, 1.07, 12.75], [-13.42, 1.0, 12.79], [-13.41, 4.24, 12.83], [-11.53, 4.1, 12.91], [-14.22, 2.76, 13.67], [-16.09, 2.63, 13.75], [-16.1, 5.87, 13.79], [-13.92, 5.8, 13.83], [-11.24, 2.69, 15.6], [-13.42, 2.63, 15.64], [-13.41, 5.87, 15.69], [-11.53, 5.73, 15.76], [-14.22, 4.39, 16.53], [-16.09, 4.26, 16.6], [-16.1, 0.86, 16.65], [-13.92, 0.8, 16.69], [-11.24, 4.32, 18.46], [-13.42, 4.26, 18.5], [-13.41, 0.86, 18.54], [-11.53, 0.73, 18.62], [-14.22, 6.02, 19.38], [-16.09, 5.89, 19.46], [-16.1, 2.49, 19.5], [-13.92, 2.43, 19.54], [-11.25, 5.96, 21.31], [-13.44, 5.9, 21.38], [-13.42, 2.49, 21.4], [-11.53, 2.37, 21.48], [-14.23, 1.04, 22.24], [-16.09, 0.87, 22.27], [-16.1, 4.16, 22.31], [-13.92, 4.05, 22.36], [-11.3, 0.94, 24.14], [-13.47, 0.94, 24.3], [-13.47, 4.13, 24.27], [-11.58, 4.0, 24.37], [-14.28, 2.71, 25.1], [-16.0, 2.51, 24.78], [-16.04, 5.75, 25.15], [-13.97, 5.71, 25.07], [-12.29, 0.52, 50.45], [-10.28, 6.1, 49.13], [-10.29, 6.1, 46.34], [-14.31, 3.84, 45.02], [-10.29, 6.06, 41.87], [-12.3, 5.0, 40.55], [-12.3, 4.99, 37.77], [-10.28, 6.05, 36.45], [-12.3, 4.95, 33.3], [-10.29, 3.89, 31.98], [-8.28, 0.56, 29.11], [-12.23, 5.0, 27.83], [-0.21, 0.52, 50.45], [-14.31, 6.1, 49.13], [-14.31, 6.1, 46.34], [-2.23, 3.84, 45.02], [-14.31, 6.06, 41.87], [-0.22, 5.0, 40.55], [-0.22, 4.99, 37.77], [-14.31, 6.05, 36.45], [-0.22, 4.95, 33.3], [-14.3, 3.9, 31.96], [-12.33, 0.58, 29.24], [-0.25, 5.02, 27.93], [-14.31, 3.84, 50.45], [-12.29, 2.78, 49.13], [-12.3, 2.78, 46.34], [-0.22, 0.53, 45.02], [-12.3, 2.74, 41.87], [-14.31, 1.68, 40.55], [-14.31, 1.68, 37.77], [-12.3, 2.74, 36.45], [-14.31, 1.64, 33.3], [-12.3, 0.57, 32.0], [-10.25, 3.93, 29.2], [-14.32, 1.62, 27.89], [-4.24, 0.52, 50.45], [-2.23, 6.1, 49.13], [-2.23, 6.1, 46.34], [-6.26, 3.84, 45.02], [-2.23, 6.06, 41.87], [-4.25, 5.0, 40.55], [-4.25, 4.99, 37.77], [-2.23, 6.05, 36.45], [-4.25, 4.95, 33.3], [-2.24, 3.89, 31.97], [-0.23, 0.66, 29.27], [-4.35, 4.97, 27.95], [-2.23, 3.84, 50.45], [-0.22, 2.78, 49.13], [-0.22, 2.78, 46.34], [-4.25, 0.53, 45.02], [-0.22, 2.74, 41.87], [-2.24, 1.68, 40.55], [-2.23, 1.68, 37.77], [-0.22, 2.74, 36.45], [-2.23, 1.64, 33.3], [-0.22, 0.57, 32.01], [-14.26, 3.9, 29.13], [-2.2, 1.65, 27.83], [-8.27, 0.52, 50.45], [-6.25, 6.1, 49.13], [-6.26, 6.1, 46.34], [-10.28, 3.84, 45.02], [-6.26, 6.06, 41.87], [-8.27, 5.0, 40.55], [-8.27, 4.99, 37.77], [-6.26, 6.05, 36.45], [-8.27, 4.95, 33.3], [-6.26, 3.88, 32.01], [-4.24, 0.64, 29.17], [-8.26, 4.94, 27.81], [-6.25, 3.84, 50.45], [-4.24, 2.78, 49.13], [-4.25, 2.78, 46.34], [-8.27, 0.53, 45.02], [-4.25, 2.74, 41.87], [-6.26, 1.68, 40.55], [-6.26, 1.68, 37.77], [-4.25, 2.74, 36.45], [-6.26, 1.64, 33.3], [-4.25, 0.59, 31.97], [-2.29, 3.88, 29.17], [-6.25, 1.69, 27.8], [-10.28, 3.84, 50.45], [-8.27, 2.78, 49.13], [-8.27, 2.78, 46.34], [-12.3, 0.53, 45.02], [-8.27, 2.74, 41.87], [-10.29, 1.68, 40.55], [-10.29, 1.68, 37.77], [-8.27, 2.74, 36.45], [-10.29, 1.64, 33.3], [-8.27, 0.58, 31.95], [-6.36, 3.9, 29.26], [-10.36, 1.65, 27.87]], "largest_force_eV_per_A": 0.018}, "run_times": ["structure search with the learned potential PET-MAD and D3 (264 atoms): 924 s on 16 vCPUs (AMD EPYC).", "r²SCAN+rVV10 potentials and edges of a bulk crystal in our DFT code, 2 runs (4 to 8 atoms): 5 to 8 s each on 16 vCPUs (AMD EPYC, Intel Xeon).", "HSE06 band edges of a bulk crystal in our DFT code, 2 runs (4 to 8 atoms): 9 to 13 s each on 16 vCPUs (AMD EPYC).", "r²SCAN+rVV10 relaxation of a slab in our DFT code (264 atoms): 1,179 s on 60 vCPUs (AMD EPYC).", "r²SCAN+rVV10 single point of a slab in our DFT code (264 atoms): 362 s on 60 vCPUs (AMD EPYC).", "r²SCAN+rVV10 relaxation of a slab in our DFT code, 2 runs (96 to 168 atoms): 94 to 249 s each on 16 vCPUs (AMD EPYC).", "r²SCAN+rVV10 single point of a slab in our DFT code, 2 runs (96 to 168 atoms): 116 to 136 s each on 16 vCPUs (AMD EPYC)."]}